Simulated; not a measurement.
{"title": "He dissolved in Ti₅Si₃, between its sites and at its vacancies", "series": ["He in silicides, at vacancies", "He in silicides, between the sites", "Light impurities in Ti₅Si₃, at Si vacancies", "Light impurities in Ti₅Si₃, at Ti vacancies", "Light impurities in Ti₅Si₃, between the sites"], "method": "Plane-wave PAW DFT in VASP 6.6.1, in a neutral periodic cell of the ideal crystal, of fixed size, with no spin–orbit coupling. The supercells have no spin, though PBEsol tested the guest's main structures for a moment. The learned potentials PET-MAD-S 1.6 and PET-OMAD-S 1.0 proposed structures and shaped the optimiser's steps, and give none of the values. r²SCAN relaxed them with quicker settings: a coarse 2×2×2 k-mesh, a smearing of 0.2 eV, a cutoff of 400 eV, and softer PAW datasets, some with fewer semicore shells. Those also gave the guest's force constants, by central differences with the host held still. Its final energies are single points at 500 eV, with the recommended or harder datasets, on a 5×5×4 mesh in the coarse mesh's density (Harris's energy), extrapolated from a smearing of 0.1 eV to none. For those each structure was given any symmetry that it had within 0.1 Å, and stretched to those datasets' lattice, which was relaxed at 800 eV. r²SCAN+rVV10, PBEsol and RPBE gave single points at those structures on the coarse mesh, stretched to each one's own lattice (for r²SCAN+rVV10 only to first order, by the pressure), and take r²SCAN's correction for the mesh and its force constants. Each relaxed its own gases and elements.", "search": "Each potential relaxed the guest from starts all over the crystal and within 2.8 Å of each vacancy, and shook the lowest forms. Forms with a neighbour of another element in the vacancy, and the guest at that neighbour's site, were also sought. r²SCAN screened the unlike low ones by single points, and relaxed the likeliest. A lower form can be missed, and the guest meets no other defect or guest. Twenty random cases were searched again, harder and from another seed but with the same potentials. They gave no lower interstitial, and one trap that was 0.04 eV lower. ", "definitions": "A solution energy is that of putting one guest atom in the crystal, in the lowest form found, and is positive where that costs energy. It's static unless it has the zero-point energies, of the guest and the gas alone. At a vacancy the guest may take the empty site or lie beside it, and the removed atom joins its own pure element (diamond-cubic Si; hexagonal close-packed Ti), so those energies are lower in a crystal that is poor in that element, and the sites are not for one equilibrium. A binding energy is that gained when an interstitial guest meets a vacancy that is already there. A solubility is the guests per host atom in equilibrium with 1 bar of each named gas, for an ideal gas and guests that don't meet. Above about −2 it only says how far the guest's activity must fall for the solution to be dilute, and any compound that the guest forms with the host would cap it. Values at a temperature count the guest's own harmonic vibrations and its equivalent places, but not the host's vibrations, expansion, melting or changes of phase, which can be worth a decade or two. A relaxation volume is the defect's swelling of the crystal at a fixed shape: the rise in the cell's pressure times its volume, over the bulk modulus for an even scaling of the perfect crystal. A free crystal's can differ much where the crystal is anisotropic or its atoms shift under pressure, and a small one even in sign. The strain energy is roughly what the even swelling would release, and hasn't been taken off.", "known_errors": "We found no sound measurement for this sort of guest and host, so these values are unchecked. In tests, a still finer mesh moved solution and binding energies by up to 0.07 eV (6%) in eight cases, harder datasets at 600 eV by up to 0.04 eV (1%) in six, and a self-consistent density moved five solution energies by up to 0.03 eV (1%). Seventeen metals' vacancies were within 3% of a second program's. The fine mesh's own correction can be 0.6 eV (20 to 60%), so the other methods, which borrow it, aren't wholly independent. The cell's size wasn't tested. Relaxation volumes come from the coarse mesh, and were up to 12% off for five interstitials, and probably about 20% for copper's vacancy, though one doubtful test gave 50%.", "host": {"name": "Ti₅Si₃", "structure": "Mn₅Si₃ type", "space_group": "P6_3/mcm (193)", "r²SCAN lattice constants, Å": [7.452, 7.452, 5.116], "r²SCAN bulk modulus, under a uniform stretch with no relaxation, GPa": 154, "supercell": "144 sites, about 13 Å or more from their images", "formation energy, eV per atom": {"r²SCAN": -0.81, "r²SCAN+rVV10": -0.82, "PBEsol": -0.83, "RPBE": -0.75}, "r²SCAN mean Bader charges, e": {"Ti": 1.12, "Si": -1.87}}, "forms": {"as an interstitial": {"solution energy, eV": {"from He gas": {"static": {"r²SCAN": 2.27, "r²SCAN+rVV10": 2.24, "PBEsol": 2.08, "RPBE": 2.39}, "with zero-point energies": {"r²SCAN": 2.35, "r²SCAN+rVV10": 2.32, "PBEsol": 2.16, "RPBE": 2.47}}}, "agreement": "r²SCAN, r²SCAN+rVV10, PBEsol and RPBE put the static solution energy from He gas from 2.08 to 2.39 eV, a spread of 14% of r²SCAN's value.", "log₁₀ of the solubility in this form": {"under He": {"100 °C": {"r²SCAN": -38.0, "r²SCAN+rVV10": -37.7, "PBEsol": -35.5, "RPBE": -39.8}, "400 °C": {"r²SCAN": -24.2, "r²SCAN+rVV10": -24.0, "PBEsol": -22.8, "RPBE": -25.1}, "800 °C": {"r²SCAN": -17.7, "r²SCAN+rVV10": -17.6, "PBEsol": -16.8, "RPBE": -18.3}}}, "r²SCAN's lowest form": {"form": "The guest lies 1.86 Å from the nearest site, which is one of Ti.", "guest's nearest atoms' distances, Å": {"Ti": [1.94, 1.94, 1.94]}, "guest's Bader charge, e": -0.18, "guest's Bader volume, Å³": 5.0, "quanta of the guest's vibrations, meV": [39, 62, 62], "relaxation volume, Å³": 4.1, "strain energy of the fixed cell, eV": 0.0, "atoms around the guest (x y z from it, Å)": "Ti -0.97 1.68 0.00; Ti 1.94 0.00 0.00; Ti -0.97 -1.68 0.00; Si 1.46 2.52 0.00; Si -2.92 0.00 0.00; Si 1.46 -2.52 0.00; Ti 0.94 1.62 -2.60; Ti -1.87 0.00 -2.60; Ti 0.94 -1.62 -2.60; Ti 0.94 1.62 2.60; Ti -1.87 0.00 2.60; Ti 0.94 -1.62 2.60"}}, "at the Si vacancy": {"lone vacancy's formation energy, eV": {"r²SCAN": 4.09, "r²SCAN+rVV10": 4.19, "PBEsol": 4.18, "RPBE": 3.74}, "solution energy, with the making of the vacancy, eV": {"from He gas": {"static": {"r²SCAN": 5.39, "r²SCAN+rVV10": 5.47, "PBEsol": 5.36, "RPBE": 5.23}, "with zero-point energies": {"r²SCAN": 5.47, "r²SCAN+rVV10": 5.55, "PBEsol": 5.43, "RPBE": 5.31}}}, "binding energy, eV": {"static": {"r²SCAN": 0.96, "r²SCAN+rVV10": 0.96, "PBEsol": 0.9, "RPBE": 0.9}, "with zero-point energies": {"r²SCAN": 0.96, "r²SCAN+rVV10": 0.96, "PBEsol": 0.9, "RPBE": 0.9}}, "agreement": "r²SCAN, r²SCAN+rVV10, PBEsol and RPBE put the static binding energy from 0.90 to 0.96 eV, a spread of 6% of r²SCAN's value.", "log₁₀ of the vacancies per host atom that would trap half of the guests": {"100 °C": {"r²SCAN": -14.0, "r²SCAN+rVV10": -14.0, "PBEsol": -13.1, "RPBE": -13.2}, "400 °C": {"r²SCAN": -8.2, "r²SCAN+rVV10": -8.2, "PBEsol": -7.7, "RPBE": -7.8}, "800 °C": {"r²SCAN": -5.5, "r²SCAN+rVV10": -5.5, "PBEsol": -5.2, "RPBE": -5.3}}, "in r²SCAN": {"form": "The guest lies 1.03 Å from the nearest site, which is one of Si. Site with no atom of its own within 0.7 Å: Si (1.0 Å from the guest).", "guest's nearest atoms' distances, Å": {"Ti": [1.92, 1.92]}, "guest's Bader charge, e": -0.17, "guest's Bader volume, Å³": 5.8, "quanta of the guest's vibrations, meV": [26, 65, 66], "relaxation volume, Å³": -0.5, "strain energy of the fixed cell, eV": 0.0, "atoms around the guest (x y z from it, Å)": "Ti 1.92 -0.05 0.00; Ti -0.92 -1.69 0.00; Ti 0.01 -0.02 -2.72; Ti 0.01 -0.02 2.72; Ti 0.91 2.65 1.28; Ti -2.75 0.54 1.28; Ti 0.91 2.65 -1.28; Ti -2.75 0.54 -1.28"}}, "at the Ti vacancy": {"site": "Ti has 2 kinds of site, and its lowest vacancy found is on the Wyckoff site 4d with or without the guest.", "lone vacancy's formation energy, eV": {"r²SCAN": 2.88, "r²SCAN+rVV10": 2.95, "PBEsol": 2.99, "RPBE": 2.66}, "solution energy, with the making of the vacancy, eV": {"from He gas": {"static": {"r²SCAN": 4.29, "r²SCAN+rVV10": 4.33, "PBEsol": 4.29, "RPBE": 4.15}, "with zero-point energies": {"r²SCAN": 4.38, "r²SCAN+rVV10": 4.42, "PBEsol": 4.37, "RPBE": 4.23}}}, "binding energy, eV": {"static": {"r²SCAN": 0.86, "r²SCAN+rVV10": 0.86, "PBEsol": 0.78, "RPBE": 0.91}, "with zero-point energies": {"r²SCAN": 0.85, "r²SCAN+rVV10": 0.85, "PBEsol": 0.77, "RPBE": 0.9}}, "agreement": "r²SCAN, r²SCAN+rVV10, PBEsol and RPBE put the static binding energy from 0.78 to 0.91 eV, a spread of 15% of r²SCAN's value.", "log₁₀ of the vacancies per host atom that would trap half of the guests": {"100 °C": {"r²SCAN": -12.3, "r²SCAN+rVV10": -12.4, "PBEsol": -11.3, "RPBE": -13.1}, "400 °C": {"r²SCAN": -7.2, "r²SCAN+rVV10": -7.2, "PBEsol": -6.6, "RPBE": -7.6}, "800 °C": {"r²SCAN": -4.8, "r²SCAN+rVV10": -4.8, "PBEsol": -4.4, "RPBE": -5.1}}, "in r²SCAN": {"form": "The guest is on a site of Ti, 0.0 Å from its centre.", "guest's nearest atoms' distances, Å": {"Ti": [2.43, 2.43, 3.15, 3.15, 3.15, 3.15, 3.15, 3.15], "Si": [2.63, 2.63, 2.63, 2.63, 2.63, 2.63]}, "guest's Bader charge, e": -0.11, "guest's Bader volume, Å³": 5.3, "quanta of the guest's vibrations, meV": [45, 65, 65], "relaxation volume, Å³": -2.1, "strain energy of the fixed cell, eV": 0.0, "atoms around the guest (x y z from it, Å)": "Ti 0.00 0.00 -2.43; Ti 0.00 0.00 2.43; Si -1.47 -1.78 -1.27; Si -0.81 2.16 -1.27; Si 2.28 -0.38 -1.27; Si 1.47 -1.78 1.27; Si -2.28 -0.38 1.27; Si 0.81 2.16 1.27; Ti -2.82 0.55 -1.29; Ti 0.93 -2.72 -1.29; Ti 1.89 2.17 -1.29; Ti -0.93 -2.72 1.29; Ti 2.82 0.55 1.29; Ti -1.89 2.17 1.29"}}}, "run_times": ["a perfect crystal, relaxed in r²SCAN in VASP, 4 runs (2 to 16 atoms): 74 to 978 s each on 32 vCPUs (AMD EPYC, Intel Xeon).", "a perfect crystal, relaxed in PBEsol in VASP, 3 runs (2 to 16 atoms): 35 to 605 s each on 32 vCPUs (AMD EPYC).", "a perfect crystal, relaxed in RPBE in VASP, 3 runs (2 to 16 atoms): 33 to 702 s each on 32 vCPUs (AMD EPYC, Intel Xeon).", "a perfect crystal, relaxed in r²SCAN+rVV10 in VASP, 3 runs (2 to 16 atoms): 77 to 1,237 s each on 32 vCPUs (AMD EPYC).", "a reference gas, relaxed in r²SCAN in VASP, with its vibrations (1 atoms): 48 s on 16 vCPUs (AMD EPYC).", "a reference gas, relaxed in PBEsol in VASP, with its vibrations (1 atoms): 33 s on 16 vCPUs (AMD EPYC).", "a reference gas, relaxed in RPBE in VASP, with its vibrations (1 atoms): 43 s on 16 vCPUs (AMD EPYC).", "a reference gas, relaxed in r²SCAN+rVV10 in VASP, with its vibrations (1 atoms): 65 s on 16 vCPUs (AMD EPYC).", "single points in r²SCAN and r²SCAN+rVV10 in VASP, with Bader charges by critic2, and r²SCAN's levels on the fine mesh, 8 runs (143 to 145 atoms): 5,088 to 13,812 s each on 32 vCPUs (AMD EPYC, Intel Xeon).", "a PBEsol single point in VASP, on the coarse mesh, 8 runs (143 to 145 atoms): 1,165 to 2,103 s each on 16 vCPUs (AMD EPYC, Intel Xeon).", "a RPBE single point in VASP, on the coarse mesh, 8 runs (143 to 145 atoms): 1,519 to 2,696 s each on 16 vCPUs (AMD EPYC, Intel Xeon).", "a search for forms and paths with the learned potential PET-MAD-S 1.6, which only proposes structures (145 atoms): 976 s on 8 vCPUs (Intel Xeon).", "a search for forms and paths with the learned potential PET-OMAD-S 1.0, which only proposes structures (145 atoms): 640 s on 8 vCPUs (AMD EPYC).", "the choice of the next runs, with any further paths from the learned potential PET-MAD-S 1.6, 3 runs: 2 to 4 s each on 4 vCPUs (AMD EPYC).", "a r²SCAN single point in VASP, to screen a proposed structure, 28 runs (143 to 145 atoms): 1,189 to 2,785 s each on 16 vCPUs (AMD EPYC, Intel Xeon).", "a r²SCAN relaxation in VASP, with the guest's force constants, 6 runs (144 to 145 atoms): 2,232 to 8,106 s each on 32 vCPUs (AMD EPYC, Intel Xeon).", "a r²SCAN search for a saddle in VASP, with the guest's force constants and a descent to its ends, 2 runs (145 atoms): 6,011 to 9,078 s each on 32 vCPUs (AMD EPYC).", "PBEsol single points in VASP, with and without spin, 4 runs (144 to 145 atoms): 2,755 to 5,068 s each on 16 vCPUs (AMD EPYC, Intel Xeon).", "a search for single sites' forms with the learned potential PET-MAD-S 1.6, which only proposes structures, 2 runs (143 atoms): 590 to 651 s each on 4 vCPUs (AMD EPYC).", "a search for single sites' forms with the learned potential PET-OMat-S 1.0, which only proposes structures, 2 runs (143 atoms): 392 to 451 s each on 4 vCPUs (AMD EPYC).", "a r²SCAN relaxation in VASP, 2 runs (143 atoms): 2,136 to 2,304 s each on 32 vCPUs (AMD EPYC).", "a search for the guest's forms at a vacancy with the learned potential PET-MAD-S 1.6, which only proposes structures, 4 runs (144 atoms): 231 to 642 s each on 8 vCPUs (AMD EPYC, Intel Xeon).", "a search for the guest's forms at a vacancy with the learned potential PET-OMAD-S 1.0, which only proposes structures, 2 runs (144 atoms): 121 to 196 s each on 8 vCPUs (Intel Xeon)."]}